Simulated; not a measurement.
{"series": "OH replaced by X (6.6 per nm², or 1/2 for each (1×1) cell of the unreconstructed face), on hydroxylated MgO(111), with 13.1 bridging OH per nm²", "what_changes": "the halogen X", "about": "These values are gathered from the members' own records, and the series may have further members that aren't given here. A pair of members is compared in the methods that have both. The methods disagree on it if two put it in opposite orders, each by more than any stated margin, and it's otherwise too close to tell if one is within that margin. Signs are counted likewise. A percentage is null where the mean size is within the margin. Agreement between methods doesn't show that they're right.", "quantities": [{"quantity": "the mean energy of OH(surface) + HX(g) → X(surface) + H₂O(g), in eV", "methods_and_checks": ["r²SCAN+rVV10, on the lowest structures that a search on learned potentials and DFT's relaxations found. A mean or a change counts from the starting surface. RPBE, rev-vdW-DF2 and HSE06 are single points on the r²SCAN+rVV10 structures and lattice, and of those only rev-vdW-DF2 has dispersion. The cell keeps the untreated lattice, so a modified layer can be strained. Energies have no zero-point, thermal or spin–orbit terms, and none is a barrier. These values haven't been checked against measurements."], "members": [{"member": "F", "note": "The added atoms lie on the surface, and break none of its back bonds.", "r²SCAN+rVV10": -0.84, "RPBE": -0.94, "rev-vdW-DF2": -0.82, "HSE06": -0.86}, {"member": "Cl", "note": "The added atoms lie on the surface, and break none of its back bonds.", "r²SCAN+rVV10": 0.17, "RPBE": 0.28, "rev-vdW-DF2": 0.19, "HSE06": 0.17}, {"member": "Br", "note": "Back bonds broken in the cell, besides those of the atoms that were exchanged: 3. Added atoms that lie beneath a neighbour: 2. Atoms other than H, N, O, S and halogens that lie over 1.2 Å from the starting places that they best match: 1 Mg (up to 3.9 Å; 1 lifted by over 1.5 Å, and at most 3.4). New bonds to the starting surface's terminal groups aren't counted, though those can take part.", "r²SCAN+rVV10": 0.31, "RPBE": 0.2, "rev-vdW-DF2": 0.27, "HSE06": 0.25}], "agreement": {"margin": 0.03, "all methods": {"on_each_member's_sign": {"agree": 3, "disagree": 0}, "on_each_pair's_order": {"agree": 2, "disagree": 1}}, "RPBE against r²SCAN+rVV10": {"on_each_member's_sign": {"agree": 3, "disagree": 0}, "on_each_pair's_order": {"agree": 2, "disagree": 1}, "mean_difference": -0.0333, "mean_absolute_difference_as_percent_of_the_mean_size": 24.2, "mean_absolute_difference_in_changes_between_members_as_percent_of_their_mean_size": 19.1}, "rev-vdW-DF2 against r²SCAN+rVV10": {"on_each_member's_sign": {"agree": 3, "disagree": 0}, "on_each_pair's_order": {"agree": 3, "disagree": 0}, "mean_difference": 0.0, "mean_absolute_difference_as_percent_of_the_mean_size": 6.1, "mean_absolute_difference_in_changes_between_members_as_percent_of_their_mean_size": 5.2}, "HSE06 against r²SCAN+rVV10": {"on_each_member's_sign": {"agree": 3, "disagree": 0}, "on_each_pair's_order": {"agree": 3, "disagree": 0}, "mean_difference": -0.0267, "mean_absolute_difference_as_percent_of_the_mean_size": 6.1, "mean_absolute_difference_in_changes_between_members_as_percent_of_their_mean_size": 5.2}}}, {"quantity": "the rise of the vacuum level over the slab's inside, in eV", "methods_and_checks": [{"for": ["F", "Cl"], "about": "r²SCAN+rVV10, on the lowest structures that a search on learned potentials and DFT's relaxations found. A mean or a change counts from the starting surface. RPBE, rev-vdW-DF2 and HSE06 are single points on the r²SCAN+rVV10 structures and lattice, and of those only rev-vdW-DF2 has dispersion. The cell keeps the untreated lattice, so a modified layer can be strained. Energies have no zero-point, thermal or spin–orbit terms, and none is a barrier. These values haven't been checked against measurements."}, {"for": ["Br"], "about": "r²SCAN+rVV10, on the lowest structures that a search on learned potentials and DFT's relaxations found. A mean or a change counts from the starting surface. RPBE, rev-vdW-DF2 and HSE06 are single points on the r²SCAN+rVV10 structures and lattice, and of those only rev-vdW-DF2 has dispersion. The cell keeps the untreated lattice, so a modified layer can be strained. Energies have no zero-point, thermal or spin–orbit terms, and none is a barrier. These values haven't been checked against measurements. A rebuilt layer's shift of levels depends on the structure that its search ended in, which all the methods share. In 76 such layers a second search moved it by a mean 22% (0.24 eV) in r²SCAN+rVV10, and by up to 2 eV, with a change of sign. It moved 78 plain overlayers' shifts by a mean 4%, and seven of those by 0.05 to 0.5 eV."}], "members": [{"member": "F", "r²SCAN+rVV10": 1.84, "RPBE": 1.75, "rev-vdW-DF2": 1.77, "HSE06": 1.93}, {"member": "Cl", "r²SCAN+rVV10": 3.7, "RPBE": 3.53, "rev-vdW-DF2": 3.56, "HSE06": 3.76}, {"member": "Br", "r²SCAN+rVV10": 4.46, "RPBE": 4.3, "rev-vdW-DF2": 4.29, "HSE06": 4.54}], "agreement": {"margin": 0.03, "all methods": {"on_each_member's_sign": {"agree": 3, "disagree": 0}, "on_each_pair's_order": {"agree": 3, "disagree": 0}}, "RPBE against r²SCAN+rVV10": {"on_each_member's_sign": {"agree": 3, "disagree": 0}, "on_each_pair's_order": {"agree": 3, "disagree": 0}, "mean_difference": -0.14, "mean_absolute_difference_as_percent_of_the_mean_size": 4.2, "mean_absolute_difference_in_changes_between_members_as_percent_of_their_mean_size": 3.1}, "rev-vdW-DF2 against r²SCAN+rVV10": {"on_each_member's_sign": {"agree": 3, "disagree": 0}, "on_each_pair's_order": {"agree": 3, "disagree": 0}, "mean_difference": -0.127, "mean_absolute_difference_as_percent_of_the_mean_size": 3.8, "mean_absolute_difference_in_changes_between_members_as_percent_of_their_mean_size": 3.8}, "HSE06 against r²SCAN+rVV10": {"on_each_member's_sign": {"agree": 3, "disagree": 0}, "on_each_pair's_order": {"agree": 3, "disagree": 0}, "mean_difference": 0.0767, "mean_absolute_difference_as_percent_of_the_mean_size": 2.3, "mean_absolute_difference_in_changes_between_members_as_percent_of_their_mean_size": 1.1}}}, {"quantity": "the energy to take off MgX₂(g), in eV", "methods_and_checks": ["r²SCAN+rVV10. Each value is one local removal from the lowest structure that a search found, with ligands from within 5 Å. What stays behind was only relaxed, so a value is an upper bound, and can jump by several eV between members with the atom that was within reach and how well its hole heals. All the methods share those structures, so their agreement doesn't make such a jump a trend in etching. None has been checked against a measurement. RPBE, rev-vdW-DF2 and HSE06 are single points on the r²SCAN+rVV10 structures and lattice, and of those only rev-vdW-DF2 has dispersion. The cell keeps the untreated lattice, so a modified layer can be strained. Energies have no zero-point, thermal or spin–orbit terms, and none is a barrier."], "members": [{"member": "F", "note": "Bonds cut: 4 Mg–O and 4 Mg–F. It had 2 of its 2 ligands already.", "r²SCAN+rVV10": 7.28, "RPBE": 5.12, "rev-vdW-DF2": 6.4, "HSE06": 6.39}, {"member": "Cl", "note": "Bonds cut: 4 Mg–O and 4 Mg–Cl. It had 2 of its 2 ligands already.", "r²SCAN+rVV10": 3.66, "RPBE": 1.06, "rev-vdW-DF2": 2.98, "HSE06": 2.65}, {"member": "Br", "note": "Bonds cut: 2 Mg–Br. It had 2 of its 2 ligands already.", "r²SCAN+rVV10": 1.89, "RPBE": 0.9, "rev-vdW-DF2": 1.7, "HSE06": 1.36}], "agreement": {"margin": 0.03, "all methods": {"on_each_member's_sign": {"agree": 3, "disagree": 0}, "on_each_pair's_order": {"agree": 3, "disagree": 0}}, "RPBE against r²SCAN+rVV10": {"on_each_member's_sign": {"agree": 3, "disagree": 0}, "on_each_pair's_order": {"agree": 3, "disagree": 0}, "mean_difference": -1.92, "mean_absolute_difference_as_percent_of_the_mean_size": 44.8, "mean_absolute_difference_in_changes_between_members_as_percent_of_their_mean_size": 29.9}, "rev-vdW-DF2 against r²SCAN+rVV10": {"on_each_member's_sign": {"agree": 3, "disagree": 0}, "on_each_pair's_order": {"agree": 3, "disagree": 0}, "mean_difference": -0.583, "mean_absolute_difference_as_percent_of_the_mean_size": 13.6, "mean_absolute_difference_in_changes_between_members_as_percent_of_their_mean_size": 12.8}, "HSE06 against r²SCAN+rVV10": {"on_each_member's_sign": {"agree": 3, "disagree": 0}, "on_each_pair's_order": {"agree": 3, "disagree": 0}, "mean_difference": -0.81, "mean_absolute_difference_as_percent_of_the_mean_size": 18.9, "mean_absolute_difference_in_changes_between_members_as_percent_of_their_mean_size": 8.9}}}]}